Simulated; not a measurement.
{"reaction": "PtCl2(CO)2 + N2H4 → Pt(NH2NH)Cl(CO)2 + HCl", "what": "Protolysis in the gas: the NH2NH of N2H4 takes the place of Cl on Pt, and that leaves with its H.", "about": "One reaction of two uncharged molecules in the gas. The first is a precursor for atomic layer or chemical vapour deposition, a fragment of one or the product of its earlier exchanges, and the other a co-reactant, etchant, by-product or radical that it may meet. Such reactions run where doses overlap, and are only analogues of those on a surface. The reaction was listed by rule, so the same pair may react faster in another way, and its molecules may never have been made. Each is taken as a monomer, though some, such as BH3 and many of Al's, dimerise. Formulas show which atoms are joined, and no multiple bonds.", "method": {"program": "PySCF 2.15.1, in Gaussian basis sets with density fitting. Elements beyond Kr have scalar-relativistic core potentials, and lighter ones no relativity.", "search": "The learned potential OrbMol-v2 searched each molecule's shapes, conformers and spins. It sought the path from random guesses with the bonds half made, and by drawing the free molecules together, and followed each saddle down on both sides. Isomers of one complex are taken to interconvert freely.", "structures": "The lowest few forms of each molecule and the lowest path's saddles were relaxed in ωB97X-D3(BJ), in def2-TZVP with def2-SVP on C and H. So were that path's intermediates, and the reactants' complex and the deepest one where the potential binds them by over 34 kJ/mol, in one whole spin. That functional also gave the harmonic vibrations (by finite differences), the dipoles, the Mayer bond orders and the Hirshfeld charges, whose free atoms are spherical, spin-restricted Hartree–Fock ones.", "energies": "Single points on those structures in def2-TZVPD, with no counterpoise correction. ωB97M-V is the main method, and each molecule has the spin that is lowest in it. Open shells are unrestricted, and so is a singlet saddle, pair's complex or molecule with a partly filled d shell, where ωB97X-D3(BJ) finds that lower. Those states were tested for stability only in that functional, from which the others start. The d⁰ molecules of Cr, Ru and Os were tested too, unless a doubt says otherwise, but are taken as open shells only where all four functionals prefer that by 8 kJ/mol or more, since exact exchange favours it. Other singlet molecules are restricted and untested. r²SCAN has no exact exchange, and usually puts barriers too low. Spin–orbit coupling is left out, but for the levels of free O, OH and halogen atoms, which are from separate first-order PBE0 runs in our DFT code.", "CCSD(T)": "On restricted Hartree–Fock orbitals with a frozen core, in def2-TZVPP, plus MP2's change on going to def2-QZVPP. It isn't extrapolated to a complete basis. Transition metals' outer s and p shells, and the d shells of Ga to Br and In to I, are correlated in these valence bases with no counterpoise correction, which overbinds their saddles and complexes (by up to 26 kJ/mol, or 39%, in a few tests in MP2).", "thermal_terms": "Ideal gases at 1 bar, of rigid rotors with unscaled harmonic vibrations, each in one conformer. The entropy of modes under about 100 cm⁻¹ is damped by Grimme's formula. All the methods share these terms."}, "known_errors": ["Against measurements on small molecules, ωB97M-V missed three of our five marks. Its reaction enthalpies are off by 7 kJ/mol on average (8%) in 27 cases with no transition metal, which passed, and by 20 (24%) in 14 with one, which missed. Its 16 rates of abstraction are off threefold on average, which passed. Its 12 other rates are off twentyfold, and their changes between like cases by 106%, which missed. The worst are its only two of transition metals: Ti(NMe2)4 with NH3 is ten million times too slow, for no known reason, and Fe(CO)4 with H2, which changes spin, 20,000 times too fast. Its 20 activation energies are off by 7 kJ/mol (42%), which missed. In that order CCSD(T), which lacks that Ti case, is off by 6%, 16%, elevenfold, eightfold and 21%. Four more cases have no calculated rate. Nearly all the rates are of silanes and germanes, and none is of Mo, W, Ru, Rh or Ir, nor of an exchange between centres, a silylation, an addition to an oxo or a transfer of O.", "In 47 random cases with a rate, most of them small, a separate search from other random starts gave one over ten times higher in 1 (2%), by 300,000 times, and over ten times lower in 2.", "DFT refines only the potential's lowest saddle for a stage, unless that fails. "], "molecules": {"PtCl2(CO)2": {"spin": "singlet", "reacting_bonds": ["Pt–Cl 2.28 Å, order 0.81"], "charges_e": ["Pt +0.33"], "dipole_D": 5.68, "symmetry_number": 2}, "N2H4": {"spin": "singlet", "reacting_bonds": ["H–N 1.02 Å, order 0.99"], "dipole_D": 2.04, "symmetry_number": 2}, "Pt(NH2NH)Cl(CO)2": {"spin": "singlet", "reacting_bonds": ["Pt–N 1.97 Å, order 0.85; summed over that group's 2 donor atoms, 0.87"], "charges_e": ["Pt +0.33"], "dipole_D": 3.36, "symmetry_number": 1}, "HCl": {"spin": "singlet", "reacting_bonds": ["H–Cl 1.28 Å, order 0.99"], "dipole_D": 1.26, "symmetry_number": 1}}, "reaction_enthalpy_at_298_K_kJ_mol": {"ωB97M-V": 54.9, "PW6B95-D3(BJ)": 56.5, "PBE0-D3(BJ)": 53.9, "r²SCAN-D4": 47.1, "CCSD(T)": 47.7, "range": "9.4 kJ/mol, 18% of their mean size", "signs": "agree"}, "of_which_zero_point_kJ_mol": -11.4, "reaction_entropy_at_298_K_J_mol_K": -14.7, "ωB97M-V_reaction_free_energy_at_1_bar_kJ_mol": {"100 °C": 60.4, "200 °C": 61.8, "300 °C": 62.9, "400 °C": 63.8}, "paths": [{"whole_spin": "singlet", "tries": 342, "path": "None was found, which doesn't show that the reaction is slow.", "lowest_complexes_found": [{"what": "the reactants' complex", "enthalpy_over_the_free_reactants_at_298_K_kJ_mol": {"ωB97M-V": -28.3, "PW6B95-D3(BJ)": -23.6, "PBE0-D3(BJ)": -28.2, "r²SCAN-D4": -29.4, "range": "5.8 kJ/mol, 21% of their mean size", "signs": "agree"}, "entropy_at_298_K_J_mol_K": -136.2, "parting": ["Pt–Cl 2.30 Å, order 0.75", "H–N 1.02 Å, order 0.99"], "forming": ["Pt–N 2.85 Å, order 0.06", "H–Cl 2.54 Å, order 0.05"], "charge_on_the_first_reactants_atoms_e": -0.01}]}], "run_times": ["search over shapes, conformers and spins, with the learned potential OrbMol-v2, 4 runs (2 to 11 atoms): 10 to 57 s each on 4 vCPUs (AMD EPYC, Intel Xeon).", "ωB97X-D3(BJ) relaxations and vibrations, and single points in four functionals, in PySCF (7 atoms): 2,332 s on 16 vCPUs (AMD EPYC).", "ωB97X-D3(BJ) relaxations and vibrations, and single points in four functionals, in PySCF, 2 runs (2 to 6 atoms): 8 to 35 s each on 4 vCPUs (AMD EPYC).", "ωB97X-D3(BJ) relaxations and vibrations, and single points in four functionals, in PySCF (11 atoms): 1,233 s on 8 vCPUs (AMD EPYC).", "search for a reaction's path, with the learned potential OrbMol-v2, 3 runs (13 atoms): 381 to 479 s each on 16 vCPUs (AMD EPYC, Intel Xeon).", "ωB97X-D3(BJ) relaxation of a complex, its vibrations, and single points in four functionals, in PySCF (13 atoms): 1,558 s on 8 vCPUs (AMD EPYC).", "CCSD(T) in a triple-zeta basis, and MP2 in that and a quadruple-zeta one, in PySCF, 2 runs (7 to 11 atoms): 822 to 2,059 s each on 16 vCPUs (AMD EPYC).", "CCSD(T) in a triple-zeta basis, and MP2 in that and a quadruple-zeta one, in PySCF, 2 runs (2 to 6 atoms): 4 to 22 s each on 4 vCPUs (AMD EPYC)."]}